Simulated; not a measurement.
{"formula": "Ca3B2S6", "space_group": "C2/c", "property": "effective masses", "method": {"name": "r²SCAN without spin–orbit coupling or phonons, as the bare bands' conductivity masses, averaged over each edge's carriers at 300 K", "program": "The DFT code and BoltzTraP2 26.3.1", "known_error": "In our tests against HSE06 with spin–orbit coupling, r²SCAN's mean masses were 8% off for the electrons of 12 semiconductors and 13% off for the holes of nine, which were mostly too light."}, "notes": ["A carrier's mass is the harmonic mean over directions.", "The distance to the next band is the least at one k-point, among the states within 0.1 eV of the edge.", "Values are capped at 50 mₑ. A heavier mass is only rough, and the interpolation's noise can make it far too light.", "Coordinates of k are in the reciprocal axes of the conventional cell.", "The remaining notes are on the crystal's structure and ground state.", "The gap in r²SCAN is typically 20 to 30% too narrow, by our tests."], "caution": "Some of these results are doubtful; see the notes after them.", "values": {"electron_mass_mₑ": 1.8, "electron_masses_by_direction_mₑ": {"at 9° from the normal to the bc plane": 1.0, "along b": 1.9, "at 9° from c": 6.6}, "electron_density_of_states_mass_mₑ": 3.3, "effective_density_of_conduction_states_at_300_K_per_cm3": 1.5e+20, "conduction_bottom_at": "near k = (0.57, 0, 0.22)", "distance_to_the_next_conduction_band_eV": 0.0, "hole_mass_mₑ": 1.3, "hole_masses_by_direction_mₑ": {"along [10−1]": 0.74, "along b": 1.1, "at 25° from [101]": "over 50"}, "hole_density_of_states_mass_mₑ": 4.0, "effective_density_of_valence_states_at_300_K_per_cm3": 2e+20, "valence_top_at": "near k = (0.38, 0, 0.33)", "distance_to_the_next_valence_band_eV": 0.09}, "structure": {"cell": {"a": 9.696, "b": 6.46, "c": 14.965, "beta": 103.73}, "sites": [["Ca", "4e", 0, 0.0265, 0.25], ["Ca", "8f", 0.1627, 0.479, 0.5869], ["B", "8f", 0.1392, 0.3862, 0.8655], ["S", "8f", 0.0703, 0.1878, 0.9305], ["S", "8f", 0.1102, 0.346, 0.3941], ["S", "8f", 0.226, 0.2904, 0.7793]], "relaxed_in": "r²SCAN", "starting_structure": "a guess, made by putting other elements into another crystal's structure, and relaxing or resizing it with learned potentials"}, "ground_state": {"method": "r²SCAN", "program": "dft", "energy_above_hull_meV_per_atom": 35, "magnetic_order": "none"}, "notes_on_the_results": {"notes": ["Holes, whose edge lies at a point near k = (0.38, 0, 0.33): 0.74 mₑ along [10−1], 1.15 along b and 51 at 25° from [101], with a harmonic mean of 1.34. Their density-of-states mass, with all bands and valleys, is 3.96 mₑ. At the edge's own wavevector, the next band lies 0.38 eV lower. Among the states within 0.1 eV of the edge, that vertical distance falls to about 0.09 eV.", "HSE06 puts the conduction bottom near k = (0.67, 0, 0), so the electrons' masses may differ from these.", "HSE06 puts the valence top at Γ, so the holes' masses may differ from these."]}, "run_times": {"this_property": ["r²SCAN single point with band energies, 6 runs (22 atoms, 24 k-points): from 11 s (bands at 44 k-points) to 55 s (bands at 320 k-points) on 16 vCPUs (AMD EPYC), summing to 3.6 min.", "r²SCAN single point with band energies (22 atoms, 24 k-points, bands at 2 k-points): 11 s on 4 vCPUs (AMD EPYC).", "BoltzTraP2, band interpolation and Boltzmann transport (22 atoms, 6 bands, 633 irreducible k-points): 28 s on 4 vCPUs (Intel Xeon).", "Together these used 60 vCPU-minutes."]}}